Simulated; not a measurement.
{"formula": "SnAs2O7", "space_group": "P2_1/c", "property": "orbital make-up of the electronic states", "method": {"name": "r²SCAN, with Löwdin's projections of the states", "program": "our DFT code", "known_error": "In our tests on 61 crystals, our DFT code and VASP agreed within 0.05 eV on a centre and 1 point on a share nine times in ten, but another choice of orbitals often changes a share by 10 to 60% of itself, and typically moves a centre by 0.1 eV, or by 0.3 for an early metal's d and 0.7 for a metal's p."}, "notes": ["Our DFT code projects the states on free atoms' orbitals, made orthogonal by Löwdin's method, and our own script averages over energy, so counts and shares are approximate.", "A shell's centre is the mean energy of the middle 80% of its filled states, over all its element's atoms, and its marks are the means around their 10% and 90% points. Its count includes its share of the bonds, so a formally empty shell has one too.", "What a shell has below the lowest energy that is counted, as in the 2s bands of N, O and F, is left out, so its count can be short.", "Energies are from the valence-band top, and states are counted down to −12 eV, or −17 for Sn 5s and As 4s. A shell may have gaps between its marks, so its centre is a mean and needn't be a level. Weight in a distant band can pull a mark far out, and the centre too.", "The shares of the highest filled and the lowest empty state are means over any states that are degenerate with them. Those within 0.3 eV can differ, since a flatter band nearby can outweigh that state.", "The rest of the states lies in shells that aren't named, such as most elements' outer s, or in no orbital, as between the atoms.", "These states are calculated without spin–orbit coupling, which would split Sn 5p.", "The remaining notes are on the crystal's structure and ground state.", "The gap in r²SCAN is typically 20 to 30% too narrow, by our tests."], "caution": "The crystal's structure or ground state is in some doubt; see the notes after the results.", "values": {"filled_shells": {"Sn 5s": {"electrons_per_atom": 0.6, "centre_eV": -7.03, "lower_mark_eV": -9.6, "upper_mark_eV": -3.0}, "Sn 5p": {"electrons_per_atom": 0.9, "centre_eV": -4.45, "lower_mark_eV": -7.6, "upper_mark_eV": -1.7}, "As 4s": {"electrons_per_atom": 0.5, "centre_eV": -8.56, "lower_mark_eV": -9.8, "upper_mark_eV": -5.6}, "As 4p": {"electrons_per_atom": 1.2, "centre_eV": -4.5, "lower_mark_eV": -6.8, "upper_mark_eV": -2.0}, "O 2p": {"electrons_per_atom": 5.0, "centre_eV": -2.05, "lower_mark_eV": -6.2, "upper_mark_eV": -0.3}}, "shares_within_0.3_eV_of_the_valence_band_top_percent": {"O 2p": 98, "the rest": 1}, "shares_within_0.3_eV_of_the_conduction_band_bottom_percent": {"O 2p": 28, "As 4s": 26, "Sn 5s": 26, "As 4p": 1, "Sn 5p": 1, "the rest": 17}, "shares_of_the_highest_filled_state_percent": {"O 2p": 98, "the rest": 1}, "shares_of_the_lowest_empty_state_percent": {"As 4s": 27, "O 2p": 27, "Sn 5s": 27, "the rest": 18}}, "structure": {"cell": {"a": 5.163, "b": 13.093, "c": 9.683, "beta": 121.03}, "sites": [["Sn", "4e", 0.1447, 0.154, 0.3453], ["As", "4e", 0.262, 0.6868, 0.5647], ["As", "4e", 0.3745, 0.0159, 0.6918], ["O", "4e", 0.0497, 0.1801, 0.1166], ["O", "4e", 0.1415, 0.5303, 0.2484], ["O", "4e", 0.2009, 0.7468, 0.1926], ["O", "4e", 0.22, 0.1165, 0.5692], ["O", "4e", 0.3122, 0.5598, 0.6318], ["O", "4e", 0.4191, 0.2192, 0.9292], ["O", "4e", 0.4848, 0.5731, 0.1101]], "relaxed_in": "r²SCAN", "starting_structure": "a guess, made by putting other elements into another crystal's structure, and relaxing or resizing it with learned potentials"}, "ground_state": {"method": "r²SCAN", "program": "our DFT code", "energy_above_hull_meV_per_atom": 0, "magnetic_order": "none"}, "notes_on_the_results": {"notes": ["The remaining notes are on the crystal's structure and ground state.", "Learned potentials relaxed some other structures of this formula and put them higher, and DFT didn't calculate them, so one may still be lower."]}, "run_times": {"this_property": ["Our DFT code, r²SCAN single point with density of states (40 atoms, 45 k-points, 385-point k-mesh for the density of states): 2.1 min on 16 vCPUs (AMD EPYC)."]}}